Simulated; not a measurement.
{"material": "I4/mmm Tb₂O₂Te(101) on Pn-3m SiC₂N₄(110)", "family": "junctions of semiconductors and insulators", "design": {"substrate": "SiC2N4", "film": "Tb2O2Te", "fit": 1}, "method": "One abrupt interface between two stoichiometric slabs in vacuum, at 0 K, with the film strained to the substrate. Indices are on the axes of each space group's standard setting. Each crystal was relaxed beforehand in r²SCAN+rVV10 in VASP. The learned potential PET-MAD ranked its faces and endings, and with D3 chose the arrangement, and but for magnetic metals and some other magnets set the film's thinning and inner displacements and each slab's far face, which DFT holds as they are. r²SCAN+rVV10 in our DFT code (PAW, 480 eV, dipole correction) relaxed up to 6 Å on each side of the interface, and the same atoms of each slab alone, for up to three pairs of endings. The values are those of the pair with the highest work of separation less the cost of its two cuts, which is the potential's less what the bare slabs gain in DFT. Band edges are those of the unstrained bulk crystals in HSE06, plus any spin–orbit shift from r²SCAN in VASP, lined up by the atoms' potentials in each slab's middle, and followed to the interface along any field there.", "check_against_measurements": {"summary": "The valence offsets were compared with published measurements on 103 pairs, whatever face was measured, and the conduction offsets on 40, many of them derived from measured gaps. They were 0.91 and 0.93 eV off (root mean square). Half of the valence offsets were within 0.38 eV, but 19 missed by over 1 eV, and the worst by 3.9 eV. Sorted afterwards, those with a face that is said to be made neutral by a partly filled plane, or with a warning of a field, did no better than predicting no change, and those with a gap of over 6 eV were about 1.2 eV off. The work and the dipole are unchecked. About a fifth of the library was added after this comparison: most of its magnets, ordered alloys and semimetals, every crystal of over 24 atoms, and those with Pr, Nd or a noble gas.", "properties": {"valence offset": {"bar": "missed, with a mean error in a change of 0.92 eV, against a bar of 0.35 and 1.76 for predicting no change", "least_change_taken_as_resolved": "0.95 eV"}, "conduction offset": {"bar": "missed, with a mean error in a change of 0.70 eV, against a bar of 0.35 and 1.42 for predicting no change", "least_change_taken_as_resolved": "0.95 eV"}}}, "known_limit": "Where our DFT code holds a lanthanide's 4f shell in the core, it uses pslibrary's PAW files with an added f projector. That projector was set by agreement with VASP, so a repeat in VASP isn't wholly independent.", "warnings": ["The 4f electrons of Tb are held in the core, as for a trivalent atom, by pslibrary's PAW files with an added f projector that was set by agreement with VASP.", "Nothing tests how far the two crystals would react in time, or whether this interface could be grown. Other faces, endings or oxygen contents can give very different values."], "caution": "Some of these results are doubtful; see the notes after them.", "substrate": {"formula": "SiC2N4", "space_group": "Pn-3m", "lattice_lengths_A": [6.639, 6.639, 6.639], "face": "(110)", "cells_in_the_ending": 1, "outer_planes_before_relaxing": "N, C at 1.0 Å, N at 2.0 Å (the cut goes through a plane of N₂, and leaves it partly filled, with N)", "on_the_relaxed_bare_face": "each element's outermost atom lies at a depth of 0.0 Å for N, 0.0 Å for C and 0.7 Å for Si", "hse06_gap_eV": 5.56, "r2scan_rvv10_gap_without_spin_orbit_coupling_eV": 4.79, "spin_orbit_coupling_included": false, "bare_ionisation_energy_eV": 7.16, "bare_electron_affinity_eV": 1.59}, "film": {"formula": "Tb2O2Te", "space_group": "I4/mmm", "lattice_lengths_A": [3.917, 3.917, 12.436], "face": "(101)", "cells_in_the_ending": 1, "outer_planes_before_relaxing": "Tb, O at 0.3 Å, Te at 1.3 Å, O at 2.2 Å", "on_the_relaxed_bare_face": "each element's outermost atom lies at a depth of 0.0 Å for O, 0.0 Å for Tb and 1.0 Å for Te", "note": "The lattice lengths are the unstrained crystal's, and the bare levels the strained film's.", "hse06_gap_eV": 1.76, "r2scan_rvv10_gap_without_spin_orbit_coupling_eV": 1.54, "spin_orbit_coupling_included": true, "bare_ionisation_energy_eV": 3.17, "bare_electron_affinity_eV": 1.41}, "fit": "5 cells of Tb₂O₂Te(101) on 2 of SiC₂N₄(110), with [15-1] along [1-11], in 124.7 Å² and 262 atoms; the film is strained by +1.8% and −4.1% in the plane and +0.6% along its normal", "values": {"valence_offset_eV": 1.49, "conduction_offset_eV": -2.31, "work_of_separation_J_per_m2": 0.54, "shortest_distance_across_A": 2.38, "interface_dipole_eV": -2.5, "alignment": "straddling (type I), with the lower conduction edge in Tb₂O₂Te and the higher valence edge in Tb₂O₂Te"}, "standard_errors": {"valence_offset_eV": 0.16, "conduction_offset_eV": 0.16, "interface_dipole_eV": 0.16}, "definitions": {"valence_offset_eV": "The film's valence edge less the substrate's.", "conduction_offset_eV": "The film's conduction edge less the substrate's.", "work_of_separation_J_per_m2": "The energy to part the interface into two relaxed slabs, with the film still strained.", "shortest_distance_across_A": "The shortest distance between an atom of the substrate and one of the film.", "interface_dipole_eV": "How far joining raises the film's levels against the substrate's, from where a common vacuum level puts them.", "standard_errors": "Rough allowances for tied endings, a field in a slab, charge in r²SCAN's bands or a semimetal's gap on the k-mesh. They aren't statistical, and leave out the method's own error."}, "search": ["the learned potential PET-MAD, with D3's dispersion, relaxed 32 placings, and has a work of separation of 0.31 J/m² for this one", "SiC₂N₄ ends, before relaxing and in one cell of its face, in N, C at 1.0 Å, N at 2.0 Å (the cut goes through a plane of N₂, and leaves it partly filled, with N)", "Tb₂O₂Te ends, before relaxing and in one cell of its face, in Tb, O at 0.3 Å, Te at 1.3 Å, O at 2.2 Å", "the potential has no spin, and was given Y in place of Tb"], "other_endings": [], "bonding": "shortest distance across 2.38 Å (Tb–N, the film's atom first); contacts within 1.17 times their covalent radii and 0.7 Å of both atoms' shortest: Tb–N 7.2 per nm² at 2.38–2.67 Å, Tb–C 1.6 per nm² at 2.95–3.10 Å", "structure": {"cell_A": [[6.639, 9.39, 0.0], [-6.639, 9.39, 0.0], [0.0, 0.0, 56.0]], "symbols": "N C N Si Si C C N N N N N N C C N N Si Si C C N N N N N N C C N N Si Si C C N N N N N N C C N N Si Si C C N N N N N C N N C N Si Si C C N N N N N N C C N N Si Si C C N N N N N N C C N N Si Si C C N N N N N N C C N N Si Si C C N N N N N C N Tb O Te O Tb Tb O Te O Tb Tb O Te O Tb Tb O Te O Tb Tb O Te O Tb Tb O Te O Tb Tb O Te O Tb Tb O Te O Tb Tb O Te O Tb Tb O Te O Tb Tb O Te O Tb Tb O Te O Tb Tb O Te O Tb Tb O Te O Tb Tb O Te O Tb Tb O Te O Tb Tb O Te O Tb Tb O Te O Tb Tb O Te O Tb Tb O Te O Tb Tb O Te O Tb Tb O Te O Tb Tb O Te O Tb Tb O Te O Tb Tb O Te O Tb Tb O Te O Tb Tb O Te O Tb Tb O Te O Tb Tb O Te O Tb Tb O Te O Tb", "substrate_atoms": 112, "positions_from_the_learned_potential_A": [[1.83, 4.97, 7.08], [1.46, 5.06, 8.2], [1.13, 5.14, 9.42], [-0.05, 5.15, 10.52], [-2.95, 9.83, 11.05], [4.73, 7.36, 10.66], [-1.57, 12.06, 10.42], [3.88, 8.24, 10.9], [-1.18, 15.85, 10.44], [-1.98, 10.89, 10.3], [-1.09, 13.13, 10.49], [-4.21, 10.39, 11.95], [0.52, 5.23, 12.11], [-4.94, 9.84, 12.78], [1.46, 4.98, 12.84], [-5.67, 9.39, 13.59], [2.35, 4.69, 13.59], [0.0, 0.0, 14.95], [3.32, 4.69, 14.95], [-1.66, 11.74, 14.95], [4.98, 7.04, 14.95], [-2.35, 12.72, 14.95], [-0.97, 10.76, 14.95], [4.29, 6.06, 14.95], [-0.97, 17.41, 14.95], [2.35, 4.69, 16.32], [-5.67, 9.39, 16.32], [1.66, 4.69, 17.3], [-4.98, 9.39, 17.3], [0.97, 4.69, 18.28], [-4.29, 9.39, 18.28], [0.0, 4.69, 19.65], [-3.32, 9.39, 19.65], [4.98, 7.04, 19.65], [-1.66, 11.74, 19.65], [4.29, 8.02, 19.65], [-0.97, 15.45, 19.65], [-2.35, 10.76, 19.65], [-0.97, 12.72, 19.65], [-4.27, 9.33, 21.06], [0.97, 4.67, 21.07], [-5.19, 9.74, 21.71], [1.93, 4.38, 21.69], [0.54, 0.76, 22.38], [-3.74, 13.39, 22.38], [6.3, 9.85, 23.79], [-2.6, 14.43, 23.0], [-1.21, 12.56, 24.1], [4.54, 7.64, 23.18], [-1.44, 13.79, 24.0], [-0.96, 11.42, 24.28], [3.86, 6.66, 22.83], [5.13, 8.61, 23.48], [-6.15, 9.41, 25.15], [-5.02, 9.73, 25.56], [3.12, 10.22, 26.35], [1.83, 14.36, 7.08], [1.46, 14.45, 8.2], [1.13, 14.53, 9.42], [-0.05, 14.54, 10.52], [3.69, 9.83, 11.05], [-1.91, 7.36, 10.66], [-1.57, 2.67, 10.42], [-2.76, 8.24, 10.9], [-1.18, 6.46, 10.44], [4.66, 10.89, 10.3], [-1.09, 3.74, 10.49], [2.43, 10.39, 11.95], [0.52, 14.62, 12.11], [1.7, 9.84, 12.78], [1.46, 14.37, 12.84], [0.97, 9.39, 13.59], [2.35, 14.08, 13.59], [0.0, 9.39, 14.95], [3.32, 14.08, 14.95], [4.98, 11.74, 14.95], [-1.66, 7.04, 14.95], [4.29, 12.72, 14.95], [5.67, 10.76, 14.95], [-2.35, 6.06, 14.95], [-0.97, 8.02, 14.95], [2.35, 14.08, 16.32], [0.97, 9.39, 16.32], [1.66, 14.08, 17.3], [1.66, 9.39, 17.3], [0.97, 14.08, 18.28], [2.35, 9.39, 18.28], [-0.0, 14.08, 19.65], [3.32, 9.39, 19.65], [-1.66, 7.04, 19.65], [4.98, 11.74, 19.65], [-2.35, 8.02, 19.65], [-0.97, 6.06, 19.65], [4.29, 10.76, 19.65], [-0.97, 3.33, 19.65], [2.37, 9.32, 21.06], [0.98, 14.17, 21.07], [1.55, 9.81, 21.79], [1.79, 14.77, 21.69], [0.72, 10.29, 22.53], [-4.05, 6.04, 22.37], [0.0, 10.01, 24.03], [-2.69, 5.38, 23.05], [-1.89, 2.83, 23.55], [-1.38, 7.55, 23.85], [-2.62, 3.75, 23.14], [-1.27, 1.92, 23.97], [-1.62, 6.33, 23.86], [-1.12, 8.7, 23.92], [1.0, 9.65, 25.31], [2.08, 9.99, 25.79], [-3.94, 9.98, 25.99], [-0.03, 2.67, 48.89], [-1.06, 4.55, 48.92], [2.31, 12.07, 47.86], [-0.76, 2.67, 46.92], [-1.86, 4.55, 46.7], [0.9, 2.67, 45.38], [-0.25, 4.55, 45.08], [3.4, 12.05, 44.16], [0.41, 2.67, 43.23], [-0.68, 4.57, 42.88], [2.05, 13.9, 41.69], [0.95, 4.53, 41.33], [4.6, 12.05, 40.4], [1.61, 13.94, 39.47], [0.52, 4.57, 39.12], [3.25, 13.9, 37.93], [2.15, 12.04, 37.57], [-0.84, 2.66, 36.64], [2.81, 13.94, 35.71], [1.72, 12.08, 35.36], [-2.19, 4.51, 34.17], [3.35, 12.04, 33.81], [0.35, 2.66, 32.95], [-2.61, 4.53, 31.96], [2.89, 12.04, 31.64], [-1.03, 4.5, 30.28], [4.51, 12.03, 30.12], [1.5, 2.68, 29.22], [-1.78, 4.49, 28.1], [3.91, 11.92, 28.02], [-0.03, 6.43, 48.89], [-1.06, 8.31, 48.92], [-4.33, 6.43, 47.86], [-0.76, 6.43, 46.92], [-1.86, 8.31, 46.7], [0.9, 6.43, 45.38], [-0.25, 8.31, 45.08], [-3.24, 6.41, 44.16], [0.41, 6.42, 43.23], [-0.68, 8.32, 42.88], [-4.59, 8.27, 41.69], [0.95, 8.29, 41.33], [-2.04, 6.41, 40.4], [-5.03, 8.3, 39.47], [0.52, 8.32, 39.12], [-3.39, 8.27, 37.93], [-4.49, 6.41, 37.57], [-0.84, 6.41, 36.64], [-3.83, 8.3, 35.71], [1.72, 15.83, 35.36], [-2.19, 8.27, 34.17], [-3.29, 6.41, 33.81], [0.37, 6.4, 32.87], [-2.61, 8.27, 31.97], [-3.75, 6.4, 31.64], [-1.03, 8.29, 30.29], [-2.12, 6.38, 30.09], [1.48, 6.46, 29.09], [-1.76, 8.27, 28.14], [-2.79, 6.39, 28.09], [-0.03, 10.19, 48.89], [-1.06, 12.06, 48.92], [-4.33, 10.19, 47.86], [-0.76, 10.18, 46.92], [-1.86, 12.06, 46.7], [0.9, 10.18, 45.38], [-0.25, 12.06, 45.08], [-3.24, 10.17, 44.16], [0.41, 10.18, 43.23], [-0.68, 12.08, 42.88], [-4.59, 12.02, 41.69], [0.95, 12.04, 41.33], [-2.04, 10.17, 40.4], [1.61, 2.67, 39.47], [0.52, 12.08, 39.12], [-3.39, 12.02, 37.93], [-4.49, 10.17, 37.57], [-0.84, 10.17, 36.64], [-3.83, 12.06, 35.71], [-4.92, 10.2, 35.36], [-2.19, 12.02, 34.17], [-3.29, 10.17, 33.81], [0.32, 10.17, 33.0], [-2.61, 12.05, 31.97], [-3.73, 10.16, 31.63], [-1.03, 12.03, 30.3], [-2.11, 10.16, 30.11], [1.49, 10.16, 29.34], [-1.76, 12.06, 28.12], [-2.81, 10.16, 27.99], [-0.03, 13.94, 48.89], [-1.06, 15.82, 48.92], [2.31, 4.56, 47.86], [-0.76, 13.94, 46.92], [-1.86, 15.82, 46.7], [0.9, 13.94, 45.38], [-0.25, 15.82, 45.08], [-3.24, 13.93, 44.16], [0.41, 13.94, 43.23], [-0.68, 15.83, 42.88], [2.05, 6.39, 41.69], [0.95, 15.8, 41.33], [-2.04, 13.93, 40.4], [1.61, 6.42, 39.47], [0.52, 15.83, 39.12], [3.25, 6.39, 37.93], [2.15, 4.53, 37.57], [-0.84, 13.93, 36.64], [2.81, 6.42, 35.71], [1.72, 4.57, 35.36], [4.44, 6.39, 34.17], [-3.29, 13.92, 33.81], [0.37, 13.93, 32.88], [4.03, 6.41, 31.96], [2.89, 4.54, 31.64], [-1.02, 15.83, 30.29], [-2.11, 13.94, 30.1], [1.47, 13.87, 29.09], [-1.76, 15.84, 28.11], [-2.78, 13.94, 28.11], [-0.03, 17.7, 48.89], [5.58, 10.18, 48.92], [2.31, 8.31, 47.86], [-0.76, 17.7, 46.92], [4.78, 10.19, 46.7], [-5.74, 8.31, 45.38], [-0.25, 0.79, 45.08], [3.4, 8.29, 44.16], [0.41, 17.69, 43.23], [5.96, 10.2, 42.88], [2.05, 10.15, 41.69], [-5.68, 10.17, 41.33], [4.6, 8.29, 40.4], [1.61, 10.18, 39.47], [0.52, 0.81, 39.12], [3.25, 10.15, 37.93], [2.15, 8.29, 37.57], [5.8, 8.29, 36.64], [2.81, 10.18, 35.71], [1.72, 8.32, 35.36], [4.44, 10.15, 34.17], [3.35, 8.29, 33.81], [0.34, 17.68, 32.96], [4.02, 10.16, 31.99], [2.9, 8.29, 31.64], [5.66, 10.17, 30.4], [4.52, 8.3, 30.1], [-5.14, 8.25, 29.23], [5.11, 10.18, 28.29], [3.95, 8.42, 28.0]], "relaxed_positions_A": [[1.83, 4.97, 7.08], [1.46, 5.06, 8.2], [1.13, 5.14, 9.42], [-0.05, 5.15, 10.52], [-2.95, 9.83, 11.05], [4.73, 7.36, 10.66], [-1.57, 12.06, 10.42], [3.88, 8.24, 10.9], [-1.18, 15.85, 10.44], [-1.98, 10.89, 10.3], [-1.09, 13.13, 10.49], [-4.21, 10.39, 11.95], [0.52, 5.23, 12.11], [-4.94, 9.84, 12.78], [1.46, 4.98, 12.84], [-5.67, 9.39, 13.59], [2.35, 4.69, 13.59], [0.0, 0.0, 14.95], [3.32, 4.69, 14.95], [-1.66, 11.74, 14.95], [4.98, 7.04, 14.95], [-2.35, 12.72, 14.95], [-0.97, 10.76, 14.95], [4.29, 6.06, 14.95], [-0.97, 17.41, 14.95], [2.35, 4.69, 16.32], [-5.67, 9.39, 16.32], [1.66, 4.69, 17.3], [-4.98, 9.39, 17.3], [0.97, 4.69, 18.28], [-4.29, 9.39, 18.28], [0.0, 4.69, 19.65], [-3.32, 9.39, 19.65], [4.98, 7.04, 19.65], [-1.66, 11.74, 19.65], [4.29, 8.02, 19.65], [-0.97, 15.45, 19.65], [-2.35, 10.76, 19.65], [-0.97, 12.72, 19.65], [-4.31, 9.36, 21.01], [0.94, 4.71, 21.02], [-5.4, 9.12, 21.45], [1.76, 4.46, 21.87], [0.13, -0.55, 21.89], [-4.09, 13.61, 22.75], [5.84, 9.17, 23.26], [-2.38, 14.02, 22.97], [-1.57, 11.7, 24.34], [4.26, 7.06, 23.85], [-1.99, 12.83, 24.3], [-1.25, 10.51, 24.53], [4.0, 5.96, 24.32], [4.49, 8.12, 23.31], [-6.61, 8.93, 24.73], [-5.43, 9.41, 24.92], [3.48, 9.99, 25.43], [1.83, 14.36, 7.08], [1.46, 14.45, 8.2], [1.13, 14.53, 9.42], [-0.05, 14.54, 10.52], [3.69, 9.83, 11.05], [-1.91, 7.36, 10.66], [-1.57, 2.67, 10.42], [-2.76, 8.24, 10.9], [-1.18, 6.46, 10.44], [4.66, 10.89, 10.3], [-1.09, 3.74, 10.49], [2.43, 10.39, 11.95], [0.52, 14.62, 12.11], [1.7, 9.84, 12.78], [1.46, 14.37, 12.84], [0.97, 9.39, 13.59], [2.35, 14.08, 13.59], [0.0, 9.39, 14.95], [3.32, 14.08, 14.95], [4.98, 11.74, 14.95], [-1.66, 7.04, 14.95], [4.29, 12.72, 14.95], [5.67, 10.76, 14.95], [-2.35, 6.06, 14.95], [-0.97, 8.02, 14.95], [2.35, 14.08, 16.32], [0.97, 9.39, 16.32], [1.66, 14.08, 17.3], [1.66, 9.39, 17.3], [0.97, 14.08, 18.28], [2.35, 9.39, 18.28], [0.0, 14.08, 19.65], [3.32, 9.39, 19.65], [-1.66, 7.04, 19.65], [4.98, 11.74, 19.65], [-2.35, 8.02, 19.65], [-0.97, 6.06, 19.65], [4.29, 10.76, 19.65], [-0.97, 3.33, 19.65], [2.29, 9.43, 20.98], [1.0, 14.07, 20.99], [1.29, 9.72, 21.58], [1.67, 14.13, 21.99], [0.29, 10.02, 22.21], [-4.29, 4.8, 22.99], [-0.1, 9.47, 23.78], [-2.55, 4.81, 23.19], [-1.8, 2.33, 23.67], [-1.61, 7.12, 24.04], [-2.27, 3.34, 24.22], [-1.33, 1.39, 23.09], [-2.33, 6.18, 24.38], [-0.9, 7.99, 23.66], [1.28, 9.28, 24.69], [2.39, 9.68, 25.02], [-4.34, 9.8, 25.12], [0.12, 2.83, 47.82], [-0.91, 4.71, 47.85], [2.46, 12.23, 46.79], [-0.61, 2.83, 45.85], [-1.71, 4.71, 45.63], [1.04, 2.83, 44.31], [-0.1, 4.71, 44.01], [3.55, 12.21, 43.09], [0.56, 2.83, 42.16], [-0.53, 4.72, 41.8], [2.2, 14.06, 40.62], [1.1, 4.69, 40.26], [4.75, 12.21, 39.33], [1.76, 14.09, 38.4], [0.67, 4.72, 38.04], [3.4, 14.06, 36.86], [2.3, 12.2, 36.5], [-0.69, 2.82, 35.57], [2.96, 14.09, 34.64], [1.87, 12.24, 34.28], [-2.05, 4.67, 33.1], [3.5, 12.2, 32.74], [0.52, 2.8, 31.85], [-2.46, 4.67, 30.89], [3.07, 12.18, 30.53], [-0.93, 4.67, 29.13], [4.64, 12.17, 28.98], [1.69, 3.27, 28.01], [-1.62, 4.67, 27.04], [4.19, 12.06, 26.75], [0.12, 6.59, 47.82], [-0.91, 8.46, 47.85], [-4.18, 6.59, 46.79], [-0.61, 6.59, 45.85], [-1.71, 8.46, 45.63], [1.04, 6.59, 44.31], [-0.1, 8.46, 44.01], [-3.09, 6.57, 43.09], [0.56, 6.58, 42.16], [-0.53, 8.48, 41.8], [-4.44, 8.43, 40.62], [1.1, 8.45, 40.26], [-1.89, 6.57, 39.33], [-4.88, 8.46, 38.4], [0.67, 8.48, 38.04], [-3.24, 8.43, 36.86], [-4.34, 6.57, 36.5], [-0.69, 6.57, 35.57], [-3.68, 8.46, 34.64], [1.87, 15.99, 34.28], [-2.05, 8.43, 33.1], [-3.14, 6.57, 32.74], [0.53, 6.56, 31.77], [-2.46, 8.44, 30.88], [-3.61, 6.55, 30.54], [-0.99, 8.43, 29.1], [-2.06, 6.53, 28.95], [1.74, 7.07, 27.87], [-1.68, 8.36, 26.96], [-2.75, 6.48, 26.85], [0.12, 10.34, 47.82], [-0.91, 12.22, 47.85], [-4.18, 10.35, 46.79], [-0.61, 10.34, 45.85], [-1.71, 12.22, 45.63], [1.04, 10.34, 44.31], [-0.1, 12.22, 44.01], [-3.09, 10.33, 43.09], [0.56, 10.34, 42.16], [-0.53, 12.24, 41.8], [-4.44, 12.18, 40.62], [1.1, 12.2, 40.26], [-1.89, 10.33, 39.33], [1.76, 2.83, 38.4], [0.67, 12.24, 38.04], [-3.24, 12.18, 36.86], [-4.34, 10.32, 36.5], [-0.69, 10.33, 35.57], [-3.68, 12.22, 34.64], [-4.77, 10.36, 34.28], [-2.05, 12.18, 33.1], [-3.14, 10.32, 32.74], [0.49, 10.37, 31.87], [-2.45, 12.2, 30.86], [-3.59, 10.32, 30.52], [-0.95, 12.18, 29.11], [-2.08, 10.3, 28.91], [1.63, 10.02, 28.13], [-1.54, 12.16, 27.02], [-2.63, 10.28, 26.7], [0.12, 14.1, 47.82], [-0.91, 15.98, 47.85], [2.46, 4.71, 46.79], [-0.61, 14.1, 45.85], [-1.71, 15.98, 45.63], [1.04, 14.1, 44.31], [-0.1, 15.98, 44.01], [-3.09, 14.08, 43.09], [0.56, 14.09, 42.16], [-0.53, 15.99, 41.8], [2.2, 6.55, 40.62], [1.1, 15.96, 40.26], [-1.89, 14.08, 39.33], [1.76, 6.58, 38.4], [0.67, 15.99, 38.04], [3.4, 6.55, 36.86], [2.3, 4.69, 36.5], [-0.69, 14.08, 35.57], [2.96, 6.58, 34.64], [1.87, 4.72, 34.28], [4.59, 6.55, 33.1], [-3.14, 14.08, 32.74], [0.51, 14.12, 31.85], [4.25, 6.57, 30.86], [3.11, 4.7, 30.48], [-0.79, 15.92, 29.17], [-1.99, 14.1, 28.89], [1.65, 13.73, 28.05], [-1.2, 15.87, 27.02], [-2.35, 14.12, 26.61], [0.12, 17.85, 47.82], [5.73, 10.34, 47.85], [2.46, 8.47, 46.79], [-0.61, 17.85, 45.85], [4.93, 10.34, 45.63], [-5.59, 8.46, 44.31], [-0.1, 0.95, 44.01], [3.55, 8.45, 43.09], [0.56, 17.85, 42.16], [6.11, 10.36, 41.8], [2.2, 10.3, 40.62], [-5.54, 10.32, 40.26], [4.75, 8.45, 39.33], [1.76, 10.34, 38.4], [0.67, 0.97, 38.04], [3.4, 10.3, 36.86], [2.3, 8.45, 36.5], [5.95, 8.45, 35.57], [2.96, 10.34, 34.64], [1.87, 8.48, 34.28], [4.59, 10.3, 33.1], [3.5, 8.45, 32.74], [0.5, 17.85, 31.92], [4.24, 10.32, 30.89], [3.19, 8.44, 30.46], [5.9, 10.38, 29.29], [4.84, 8.49, 28.88], [-4.98, 8.39, 28.24], [5.62, 10.53, 27.15], [5.03, 8.57, 26.56]], "largest_force_eV_per_A": 1.449}, "notes_on_the_results": {"warnings": ["The slab of SiC₂N₄ carries a field, by which its levels are put 0.99 eV higher at the interface than in its middle. The values are less sure for that.", "Alone, the slab of SiC₂N₄ has states deep in its gap, as a face that isn't fully reconstructed does. Its bare levels, the dipole and the work may therefore be far from a real surface's, and so may the line-up where the crystals hardly bond.", "The slab of Tb₂O₂Te carries a field, by which its levels are put 0.36 eV higher at the interface than in its middle. The values are less sure for that.", "The joined cell has next to no gap in r²SCAN, so the offsets depend on how the states there are filled.", "The joined cell has rearranged, moving an atom of N in SiC₂N₄ by 2.6 Å, and another search could end elsewhere.", "Alone, the slab of SiC₂N₄ has rearranged, moving an atom of N by 4.0 Å. Its bare levels are that slab's, and the work is measured against it.", "Relaxation hadn't settled in the joined cell (1.45 eV/Å)."]}, "run_times": ["structure search with the learned potential PET-MAD and D3 (262 atoms): 1,564 s on 16 vCPUs (AMD EPYC).", "r²SCAN+rVV10 potentials and edges of a bulk crystal in our DFT code, 2 runs (5 to 14 atoms): 5 to 7 s each on 16 vCPUs (AMD EPYC).", "HSE06 band edges of a bulk crystal in our DFT code (14 atoms): 7 s on 16 vCPUs (AMD EPYC).", "HSE06 band edges of a bulk crystal in our DFT code (5 atoms): 41 s on 16 vCPUs (AMD EPYC).", "r²SCAN+rVV10 relaxation of a slab in our DFT code, 5 runs (112 to 262 atoms): 218 to 4,083 s each on 16 vCPUs (Intel Xeon).", "r²SCAN+rVV10 single point of a slab in our DFT code, 3 runs (112 to 262 atoms): 53 to 540 s each on 16 vCPUs (Intel Xeon)."]}